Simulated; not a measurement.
{"formula": "Cs3SbAt", "space_group": "C2/m", "property": "orbital make-up of the electronic states", "method": {"name": "r²SCAN+rVV10, with Löwdin's projections of the states", "program": "our DFT code", "known_error": "In our tests on 61 crystals, our DFT code and VASP agreed within 0.05 eV on a centre and 1 point on a share nine times in ten, but another choice of orbitals often changes a share by 10 to 60% of itself, and typically moves a centre by 0.1 eV, or by 0.3 for an early metal's d and 0.7 for a metal's p."}, "notes": ["Our DFT code projects the states on free atoms' orbitals, made orthogonal by Löwdin's method, and our own script averages over energy, so counts and shares are approximate.", "A shell's centre is the mean energy of the middle 80% of its filled states, over all its element's atoms, and its marks are the means around their 10% and 90% points. Its count includes its share of the bonds, so a formally empty shell has one too.", "Energies are from the valence-band top, and states are counted down to −17 eV. A shell may have gaps between its marks, so its centre is a mean and needn't be a level. Weight in a distant band can pull a mark far out, and the centre too.", "The shares of the highest filled and the lowest empty state are means over any states that are degenerate with them. Those within 0.3 eV can differ, since a flatter band nearby can outweigh that state.", "The empty d shell of Cs isn't projected on, so the other atoms' shares take in part of that weight.", "These states are calculated without spin–orbit coupling, which would split At 6p, Cs 5p and Sb 5p.", "The remaining notes are on the crystal's structure and ground state.", "Nearly all the compounds of At from which the hull is built are copies of like elements' compounds, so a missing competing phase is likelier than usual.", "Spin–orbit coupling, left out unless a result names it, is strong in At. In our r²SCAN tests it raised four astatides' formation energies by 0.2 eV per At atom, lowered KAtF₄'s by as much, and narrowed the astatides' gaps by up to 0.9 eV."], "caution": "Some of these results are doubtful; see the notes after them.", "values": {"filled_shells": {"Cs 5p": {"electrons_per_atom": 6.0, "centre_eV": -10.3, "lower_mark_eV": -10.7, "upper_mark_eV": -9.5}, "Sb 5s": {"electrons_per_atom": 1.8, "centre_eV": -7.89, "lower_mark_eV": -9.7, "upper_mark_eV": -7.0}, "Sb 5p": {"electrons_per_atom": 4.4, "centre_eV": -1.07, "lower_mark_eV": -2.9, "upper_mark_eV": -0.1}, "At 6p": {"electrons_per_atom": 5.7, "centre_eV": -3.73, "lower_mark_eV": -3.9, "upper_mark_eV": -3.6}}, "shares_within_0.3_eV_of_the_valence_band_top_percent": {"Sb 5p": 82, "the rest": 18}, "shares_within_0.3_eV_of_the_conduction_band_bottom_percent": {"Sb 5p": 6, "Sb 5s": 4, "At 6p": 2, "the rest": 89}, "shares_of_the_highest_filled_state_percent": {"Sb 5p": 85, "At 6p": 1, "the rest": 14}, "shares_of_the_lowest_empty_state_percent": {"Sb 5p": 6, "Sb 5s": 4, "the rest": 90}}, "structure": {"cell": {"a": 12.439, "b": 6.305, "c": 14.664, "beta": 108.43}, "sites": [["Cs", "4i", 0.1007, 0, 0.3552], ["Cs", "4i", 0.3141, 0, 0.1658], ["Cs", "4i", 0.3583, 0, 0.9123], ["Sb", "4i", 0.0426, 0, 0.9186], ["At", "4i", 0.2072, 0, 0.6383]], "relaxed_in": "r²SCAN+rVV10", "starting_structure": "a guess, made by putting other elements into another crystal's structure, with its cell estimated from like compounds, by learned potentials and a fit to DFT's volumes"}, "ground_state": {"method": "r²SCAN+rVV10", "program": "our DFT code", "energy_above_hull_meV_per_atom": 34, "magnetic_order": "none"}, "notes_on_the_results": {"notes": ["The highest energy at which Cs 5p holds most of the states is −9.33 eV, and the next band begins 0.35 eV above that.", "The rest of the states lies in shells that aren't named, such as most elements' outer s, or in no orbital, as between the atoms. At the conduction-band bottom it is so large that the named shells are a poor description. Most metals' empty p shells aren't projected on, so their neighbours' counts and shares take in part of that weight.", "The remaining notes are on the crystal's structure and ground state.", "In r²SCAN+rVV10, a gap as narrow as this crystal's is often half the real one, or less."]}, "run_times": {"this_property": ["Our DFT code, r²SCAN+rVV10 single point with density of states (10 atoms, 6×6×6 k-mesh, 10×10×10 k-mesh for the density of states): 2.8 min on 16 vCPUs (Intel Xeon)."]}}